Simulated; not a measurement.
{"series": "Adsorption of oxidants on α-quartz SiO₂(0001) with 9.7 F per nm²", "what_changes": "the oxidant", "about": "These values are gathered from the members' own records, and the series may have further members that aren't given here. A pair of members is compared in the methods that have both. The methods disagree on it if two put it in opposite orders, each by more than any stated margin, and it's otherwise too close to tell if one is within that margin. Signs are counted likewise. A percentage is null where the mean size is within the margin. Agreement between methods doesn't show that they're right.", "quantities": [{"quantity": "adsorption energy, in eV", "methods_and_checks": ["Plane-wave PAW DFT, with one adsorbate in a periodic slab's cell. A learned potential proposed the poses, r²SCAN+rVV10 relaxed the best, and the other functionals took its lowest structure, which they relaxed again on metals and left as it was elsewhere, so another form may be lower in them. Each value is for the lowest structure found in which the adsorbate stays whole, counted from the clean slab and the free adsorbate, and is negative for binding. A member that reacted in every start, or in effect in its lowest structure, is missing. Reactions weren't searched for and no barrier was calculated, so a member with no remark on a lower product may be only metastable too. Members can also differ in their cell, as each one's coverage shows, and unlike surfaces in their slab's thickness and in how fully they're ended."], "members": [{"member": "H2O", "note": "0.7 per nm²; hydrogen-bonded; its class is unchecked against measurements", "r²SCAN+rVV10": -0.36, "rev-vdW-DF2": -0.27, "RPBE-D3": -0.21, "HSE06-D3": -0.28, "ωB97M-V": -0.33}, {"member": "O2", "note": "0.7 per nm²; no bond to the surface; its class is unchecked against measurements", "r²SCAN+rVV10": -0.13, "rev-vdW-DF2": -0.08, "RPBE-D3": -0.08, "HSE06-D3": -0.08, "ωB97M-V": -0.11}, {"member": "O3", "note": "0.7 per nm²; no bond to the surface; its class is unchecked against measurements", "r²SCAN+rVV10": -0.24, "rev-vdW-DF2": -0.15, "RPBE-D3": -0.11, "HSE06-D3": -0.14, "ωB97M-V": -0.2}], "agreement": {"margin": 0.05, "all methods": {"on_each_member's_sign": {"agree": 3, "disagree": 0}, "on_each_pair's_order": {"agree": 2, "disagree": 0, "too_close_to_tell": 1}}, "rev-vdW-DF2 against r²SCAN+rVV10": {"on_each_member's_sign": {"agree": 3, "disagree": 0}, "on_each_pair's_order": {"agree": 3, "disagree": 0}, "mean_difference": 0.0767, "mean_absolute_difference_as_percent_of_the_mean_size": 31.5, "mean_absolute_difference_in_changes_between_members_as_percent_of_their_mean_size": 17.4}, "RPBE-D3 against r²SCAN+rVV10": {"on_each_member's_sign": {"agree": 3, "disagree": 0}, "on_each_pair's_order": {"agree": 2, "disagree": 0, "too_close_to_tell": 1}, "mean_difference": 0.11, "mean_absolute_difference_as_percent_of_the_mean_size": 45.2, "mean_absolute_difference_in_changes_between_members_as_percent_of_their_mean_size": 43.5}, "HSE06-D3 against r²SCAN+rVV10": {"on_each_member's_sign": {"agree": 3, "disagree": 0}, "on_each_pair's_order": {"agree": 3, "disagree": 0}, "mean_difference": 0.0767, "mean_absolute_difference_as_percent_of_the_mean_size": 31.5, "mean_absolute_difference_in_changes_between_members_as_percent_of_their_mean_size": 21.7}, "ωB97M-V against r²SCAN+rVV10": {"on_each_member's_sign": {"agree": 3, "disagree": 0}, "on_each_pair's_order": {"agree": 3, "disagree": 0}, "mean_difference": 0.03, "mean_absolute_difference_as_percent_of_the_mean_size": 12.3, "mean_absolute_difference_in_changes_between_members_as_percent_of_their_mean_size": 8.7}}}]}